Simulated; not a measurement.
{"material": "Pm-3m HoHg(100) on P6₃mc InN(10-10)", "family": "metals on semiconductors and insulators", "design": {"substrate": "InN", "film": "HoHg", "fit": 1}, "method": "One abrupt interface between two stoichiometric slabs in vacuum, at 0 K, with the film strained to the substrate. Indices are on the axes of each space group's standard setting. Each crystal was relaxed beforehand in r²SCAN+rVV10 in VASP. The learned potential PET-MAD ranked its faces and endings, and with D3 chose the arrangement, and but for magnetic metals and some other magnets set the film's thinning and inner displacements and each slab's far face, which DFT holds as they are. r²SCAN+rVV10 in our DFT code (PAW, 480 eV, dipole correction) relaxed up to 6 Å on each side of the interface, and the same atoms of each slab alone, for up to three pairs of endings. The values are those of the pair with the highest work of separation less the cost of its two cuts, which is the potential's less what the bare slabs gain in DFT. Band edges are those of the unstrained bulk crystals in HSE06, plus any spin–orbit shift from r²SCAN in VASP, lined up by the atoms' potentials in each slab's middle, and followed to the interface along any field there.", "check_against_measurements": {"summary": "The barriers were compared with published measurements on 249 pairs, whatever face was measured and with a pair's two barriers related by its measured gap, and were 0.45 eV off for electrons and 0.53 for holes (root mean square), with the largest misses on wide gaps. Their differences between two substrates under one metal beat predicting none, though for electrons only narrowly without the gaps of over 5 eV, but those between two metals on one substrate didn't: they were 0.44 eV off against 0.38, though 70% of those measured at 0.2 eV or more had the right sign. The works were compared with those of 62 pairs, mostly from liquid drops on ceramics or glass and then raised by 28% (the median by which the solid metals' calculated surface energies exceed their liquids' measured surface tensions), and were 0.76 J/m² too high on average, most of all on nitrides, SiC and diamond, and their differences were worse than predicting none (1.04 against 0.54 J/m²). The dipole is unchecked. Where two metals' barriers were calculated to differ by 0.65 eV or more, the measured difference was typically a third of that, so a ranking of metals is the calculation's, and may not hold in real contacts. The 25 electron barriers that were calculated at 0.6 eV or less, with 1.5 eV or more for holes, were 0.5 eV too low on average. About a fifth of the library was added after this comparison: most of its magnets, ordered alloys and semimetals, every crystal of over 24 atoms, and those with Pr, Nd or a noble gas. Eleven electron barriers with those metals, seven of them Cr's, were then 0.77 eV off, or 0.43 without Cr on BN, which was 2.2 eV too low. Three more were stopped unfinished.", "properties": {"electron barrier": {"bar": "missed, with an error in a change of substrate of 0.63 eV, against a bar of 0.40 and 1.31 for predicting no change", "least_change_taken_as_resolved": "0.65 eV"}, "hole barrier": {"bar": "missed, with an error in a change of substrate of 0.80 eV, against a bar of 0.40 and 1.71 for predicting no change", "least_change_taken_as_resolved": "0.8 eV"}}, "failed": {"a barrier's change between two metals on one substrate": "an error of 0.44 eV, against a bar of 0.40 and 0.38 for predicting no change", "work of separation": "an error in a change of 1.04 J/m², against a bar of 0.45 and 0.54 for predicting no change"}}, "known_limit": "Against measurements of liquid metals on crystals with a gap, this method's works of separation did worse than predicting no change. They are those of ideal, clean faces, and can be many times the measured ones, above all on diamond, SiC and nitrides. Where our DFT code holds a lanthanide's 4f shell in the core, it uses pslibrary's PAW files with an added f projector. That projector was set by agreement with VASP, so a repeat in VASP isn't wholly independent.", "warnings": ["The 4f electrons of Ho are held in the core, as for a trivalent atom, by pslibrary's PAW files with an added f projector that was set by agreement with VASP.", "Nothing tests how far the two crystals would react in time, or whether this interface could be grown. Other faces, endings or oxygen contents can give very different values."], "caution": "Some of these results are doubtful; see the notes after them.", "substrate": {"formula": "InN", "space_group": "P6_3mc", "lattice_lengths_A": [3.54, 3.54, 5.723], "face": "(10-10)", "cells_in_the_ending": 1, "outer_planes_before_relaxing": "InN, InN at 1.0 Å", "on_the_relaxed_bare_face": "each element's outermost atom lies at a depth of 0.0 Å for N and 0.3 Å for In", "hse06_gap_eV": 0.68, "r2scan_rvv10_gap_without_spin_orbit_coupling_eV": 0.04, "spin_orbit_coupling_included": true, "bare_ionisation_energy_eV": 5.89, "bare_electron_affinity_eV": 5.21}, "film": {"formula": "HoHg", "space_group": "Pm-3m", "lattice_lengths_A": [3.66, 3.66, 3.66], "face": "(100)", "cells_in_the_ending": 1, "outer_planes_before_relaxing": "Ho, Hg at 1.8 Å", "on_the_relaxed_bare_face": "each element's outermost atom lies at a depth of 0.0 Å for Ho and 1.5 Å for Hg", "note": "The lattice lengths are the unstrained crystal's, and the bare levels the strained film's.", "bare_work_function_eV": 3.34}, "fit": "3 cells of HoHg(100) on 2 of InN(10-10), with [010] along [1-210], in 40.5 Å² and 88 atoms; the film is strained by +4.2% and −3.3% in the plane and −0.5% along its normal", "values": {"electron_barrier_eV": -1.16, "hole_barrier_eV": 1.85, "work_of_separation_J_per_m2": 3.17, "shortest_distance_across_A": 2.35, "interface_dipole_eV": -0.7}, "standard_errors": {"electron_barrier_eV": 1.16, "hole_barrier_eV": 1.16, "interface_dipole_eV": 1.16}, "definitions": {"electron_barrier_eV": "The substrate's conduction edge less the Fermi level.", "hole_barrier_eV": "The Fermi level less the substrate's valence edge.", "work_of_separation_J_per_m2": "The energy to part the interface into two relaxed slabs, with the film still strained.", "shortest_distance_across_A": "The shortest distance between an atom of the substrate and one of the film.", "interface_dipole_eV": "How far joining raises the film's levels against the substrate's, from where a common vacuum level puts them.", "standard_errors": "Rough allowances for tied endings, a field in a slab, charge in r²SCAN's bands or a semimetal's gap on the k-mesh. They aren't statistical, and leave out the method's own error."}, "search": ["the learned potential PET-MAD, with D3's dispersion, relaxed 32 placings of 2 pairs of endings, and has a work of separation of 2.98 J/m² for this one", "InN ends, before relaxing and in one cell of its face, in InN, InN at 1.0 Å", "HoHg ends, before relaxing and in one cell of its face, in Ho, Hg at 1.8 Å", "the potential has no spin, and was given Y in place of Ho"], "other_endings": [], "bonding": "shortest distance across 2.35 Å (Ho–N, the film's atom first); contacts within 1.17 times their covalent radii and 0.7 Å of both atoms' shortest: Ho–N 9.9 per nm² at 2.35–2.38 Å, Ho–In 7.4 per nm² at 2.96–3.11 Å", "structure": {"cell_A": [[3.54, 0.0, 0.0], [0.0, 11.446, 0.0], [0.0, 0.0, 50.4]], "symbols": "In N In N In N In N In N In N In N In N In N In N In N In N In N In N In N In N In N In N In N In N In N In N In N In N In N In N In N In N In N In N In N In N Hg Ho Hg Ho Hg Ho Hg Ho Hg Ho Hg Ho Hg Ho Hg Ho Hg Ho Hg Ho Hg Ho Hg Ho", "substrate_atoms": 64, "positions_from_the_learned_potential_A": [[1.77, 11.27, 6.79], [1.77, 3.54, 6.5], [3.54, 2.88, 7.43], [3.54, 0.72, 7.52], [3.54, 11.44, 9.62], [3.54, 3.56, 9.55], [1.77, 2.89, 10.57], [1.77, 0.71, 10.58], [1.77, 0.01, 12.62], [1.77, 3.57, 12.62], [0.0, 2.87, 13.64], [0.0, 0.7, 13.64], [3.54, 0.01, 15.69], [3.54, 3.57, 15.69], [1.77, 2.87, 16.71], [1.77, 0.7, 16.71], [1.77, 0.01, 18.76], [1.77, 3.57, 18.76], [0.0, 2.87, 19.78], [0.0, 0.7, 19.78], [3.54, 0.01, 21.82], [3.54, 3.57, 21.82], [1.77, 2.87, 22.84], [1.77, 0.7, 22.84], [1.77, 11.43, 24.83], [1.77, 3.58, 24.89], [0.0, 2.92, 25.89], [0.0, 0.75, 25.83], [0.0, 0.01, 27.76], [0.0, 3.5, 27.97], [1.77, 2.81, 29.15], [1.78, 0.34, 29.2], [1.77, 5.55, 6.79], [1.77, 9.26, 6.5], [3.54, 8.6, 7.43], [3.54, 6.45, 7.52], [3.54, 5.71, 9.62], [3.54, 9.28, 9.55], [1.77, 8.61, 10.57], [1.77, 6.44, 10.58], [1.77, 5.73, 12.62], [1.77, 9.29, 12.62], [0.0, 8.6, 13.64], [0.0, 6.43, 13.64], [3.54, 5.73, 15.69], [3.54, 9.29, 15.69], [1.77, 8.6, 16.71], [1.77, 6.43, 16.71], [1.77, 5.73, 18.76], [1.77, 9.29, 18.76], [0.0, 8.6, 19.78], [0.0, 6.43, 19.78], [3.54, 5.73, 21.82], [3.54, 9.29, 21.82], [1.77, 8.6, 22.84], [1.77, 6.43, 22.84], [1.77, 5.74, 24.88], [1.77, 9.26, 24.91], [0.0, 8.54, 25.9], [0.0, 6.38, 26.01], [0.0, 5.69, 28.04], [0.01, 9.3, 27.91], [1.78, 8.95, 29.11], [1.77, 6.55, 29.36], [1.77, 5.44, 43.9], [0.0, 7.35, 42.23], [1.78, 5.45, 40.35], [0.0, 7.35, 38.49], [1.77, 5.45, 36.67], [0.01, 7.48, 34.74], [1.78, 5.55, 33.12], [0.01, 7.0, 30.86], [1.77, 1.62, 43.9], [0.0, 3.53, 42.23], [1.78, 1.64, 40.35], [0.0, 3.54, 38.49], [1.77, 1.63, 36.67], [3.54, 3.51, 34.93], [1.77, 1.53, 33.03], [0.0, 3.59, 31.61], [1.77, 9.26, 43.9], [0.0, 11.16, 42.23], [1.78, 9.27, 40.35], [0.0, 11.17, 38.49], [1.77, 9.26, 36.67], [3.54, 11.05, 34.7], [1.76, 9.27, 32.55], [0.0, 0.01, 30.77]], "relaxed_positions_A": [[1.77, 11.27, 6.79], [1.77, 3.54, 6.5], [3.54, 2.88, 7.43], [3.54, 0.72, 7.52], [3.54, 11.44, 9.62], [3.54, 3.56, 9.55], [1.77, 2.89, 10.57], [1.77, 0.71, 10.58], [1.77, 0.01, 12.62], [1.77, 3.57, 12.62], [0.0, 2.87, 13.64], [0.0, 0.7, 13.64], [3.54, 0.01, 15.69], [3.54, 3.57, 15.69], [1.77, 2.87, 16.71], [1.77, 0.7, 16.71], [1.77, 0.01, 18.76], [1.77, 3.57, 18.76], [0.0, 2.87, 19.78], [0.0, 0.7, 19.78], [3.54, 0.01, 21.82], [3.54, 3.57, 21.82], [1.77, 2.87, 22.84], [1.77, 0.7, 22.84], [1.77, 11.44, 24.85], [1.77, 3.59, 24.88], [0.0, 2.93, 25.9], [0.0, 0.75, 25.86], [0.0, 0.04, 27.81], [0.0, 3.52, 27.97], [1.77, 2.89, 29.16], [1.77, 0.36, 29.25], [1.77, 5.55, 6.79], [1.77, 9.26, 6.5], [3.54, 8.6, 7.43], [3.54, 6.45, 7.52], [3.54, 5.71, 9.62], [3.54, 9.28, 9.55], [1.77, 8.61, 10.57], [1.77, 6.44, 10.58], [1.77, 5.73, 12.62], [1.77, 9.29, 12.62], [0.0, 8.6, 13.64], [0.0, 6.43, 13.64], [3.54, 5.73, 15.69], [3.54, 9.29, 15.69], [1.77, 8.6, 16.71], [1.77, 6.43, 16.71], [1.77, 5.73, 18.76], [1.77, 9.29, 18.76], [0.0, 8.6, 19.78], [0.0, 6.43, 19.78], [3.54, 5.73, 21.82], [3.54, 9.29, 21.82], [1.77, 8.6, 22.84], [1.77, 6.43, 22.84], [1.77, 5.74, 24.89], [1.77, 9.28, 24.91], [0.0, 8.57, 25.92], [0.0, 6.4, 26.0], [0.0, 5.7, 28.02], [0.0, 9.33, 27.93], [1.77, 8.93, 29.11], [1.77, 6.57, 29.32], [1.77, 5.37, 43.74], [-0.0, 7.28, 42.07], [1.78, 5.38, 40.19], [0.0, 7.28, 38.33], [1.77, 5.38, 36.51], [0.0, 7.42, 34.67], [1.77, 5.53, 33.04], [0.0, 6.97, 30.82], [1.77, 1.56, 43.74], [-0.0, 3.46, 42.07], [1.78, 1.57, 40.19], [0.0, 3.47, 38.33], [1.77, 1.56, 36.51], [3.54, 3.46, 34.87], [1.77, 1.42, 33.03], [0.0, 3.48, 31.66], [1.77, 9.19, 43.74], [-0.0, 11.1, 42.07], [1.78, 9.2, 40.19], [0.0, 11.1, 38.33], [1.77, 9.19, 36.51], [3.54, 10.98, 34.66], [1.77, 9.21, 32.55], [0.0, -0.1, 30.78]], "largest_force_eV_per_A": 0.021}, "notes_on_the_results": {"warnings": ["r²SCAN all but closes InN's gap, so its edges are less sure.", "The Fermi level has reached r²SCAN's own conduction band, whose carriers hold it back, so the barriers are less sure. The edges are read just behind the relaxed atoms.", "A negative barrier's size isn't reliable, since the edges were corrected after the charge had settled, and the k-mesh misses the band's extremum. It means that there is little or no barrier, and that the other is about the gap."]}, "run_times": ["structure search with the learned potential PET-MAD and D3 (88 atoms): 182 s on 16 vCPUs (AMD EPYC).", "r²SCAN+rVV10 potentials and edges of a bulk crystal in our DFT code (4 atoms): 4 s on 16 vCPUs (AMD EPYC).", "HSE06 band edges of a bulk crystal in our DFT code (4 atoms): 6 s on 16 vCPUs (AMD EPYC).", "r²SCAN+rVV10 relaxation of a slab in our DFT code, 2 runs (64 to 88 atoms): 51 to 664 s each on 16 vCPUs (AMD EPYC, Intel Xeon).", "r²SCAN+rVV10 single point of a slab in our DFT code, 3 runs (24 to 88 atoms): 56 to 235 s each on 16 vCPUs (AMD EPYC).", "r²SCAN+rVV10 relaxation of a slab in our DFT code (24 atoms): 87 s on 16 vCPUs (AMD EPYC)."]}